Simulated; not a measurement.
{"film": "amorphous In–Ga–Zn oxide (In:Ga:Zn = 1:2:1)", "defect": "an oxygen vacancy", "series": "Oxygen vacancies in amorphous In–Ga–Zn oxide (In:Ga:Zn = 1:2:1), from site to site", "method": "Plane-wave PAW DFT in our DFT code, at the one k-point (¼, ¼, ¼) and at the film's own fixed lattice. r²SCAN found the structures, with the middle of a smooth cutoff at 330 eV in the searches and then at 540 eV. HSE06, DD-PBE0 and HISS are single points at those structures, at 510 eV. DD-PBE0 has 1/ε∞ = 0.287 of exact exchange, by the film's calculated ε∞, and HISS is a double range-separated hybrid. An even number of electrons was relaxed without spin, and then tested for a lower magnetic state in r²SCAN, but in the hybrids only at saddles with a narrow gap. \"HSE06, relaxed\" is no single point, but has each structure converged again in HSE06. At each charge DFT relaxed starting structures about the site, and for a full shell that stayed there a learned potential proposed more. The lowest form at the site was taken, which needn't be the lowest in the cell. Where hops were searched, it then settled, step by step, into any lower minimum that it reaches with its electrons kept, either over less than 0.2 eV or, if that minimum is no hop away, by a way no higher than its lowest hop. Values are for the settled form unless they say otherwise. A vacancy lies at that O site of the perfect film which is left over when all O are matched to those by the least movement, so it can move while trapped electrons stay on some of the same metals. An ionised one often settles at another site, and its main level then includes that move. Annealing, which wasn't done, would let an ionised one find lower sites and the glass close up further about it, and so raise its levels. A hop moves an O or H by over 1.5 Å to another site, or changes what an H is bonded to. It keeps any trapped electrons at every minimum and saddle on its way, and in r²SCAN has a barrier back of at least 0.15 eV. Its barrier is r²SCAN's highest saddle over the start, with no zero-point energy or correction for images. Where it has several, those within 0.1 eV of that one were tested too, and some lower ones, as where its prefactor is large. Its rate adds the waiting time over any of them that lengthens the wait by a quarter or more in some method. An untested one may still be the slowest. A rate is along that one way, and counts no time in any minimum but the start. A hop's end may fall further. A single hop may be undone, so these aren't the activation energies of diffusion. Climbing-image nudged elastic bands (NEBs) ran towards the likeliest neighbouring minima. A saddle was sought at each hump, and any that converged was relaxed down both sides, until saddles, or NEBs with no hump, joined the two ends, or a few rounds had run. The lowest hops found are given, with each sort of end in turn. Rates are from harmonic transition-state theory with quantum modes and no thermal expansion, times Skodje and Truhlar's tunnelling factor for a parabolic barrier. A prefactor is one saddle's rate divided by exp(−barrier/kT), so it includes the zero-point energy, which the barrier leaves out. Every method's rate has r²SCAN's prefactor, in which any other mode within 15 cm⁻¹ of zero counts as 15. The modes are the whole cell's, at the lower cutoff. Structures and charges are r²SCAN's. In, Ga and Zn count as bonded to O within 2.65, 2.35 and 2.5 Å, and to H within 2.45, 2.2 and 2.25. A bond to O is broken or made if it passes that by 0.15 Å on both sides. Coordinates are in Å from the O, the vacant site, the H or the middle of two H.", "film's_making": "The film is modelled by 8 cubic, periodic and stoichiometric cells of 171 atoms, with no surface and no hydrogen of their own. A learned potential cooled each from a melt, at 10 K/ps from 1,900 to 700 K, at no pressure. r²SCAN relaxed the cells to zero pressure, though a cube keeps a shear stress of about 1 GPa, and aged them: it put a vacancy (neutral, and +2) or a proton at each O, or a hydride beside each metal atom, relaxed, undid that and relaxed again, and kept any form that was over 0.04 eV lower with no O–O or metal–metal bond. A wider search can still find lower ones. A sputtered or ALD film isn't made so, and its structure may differ.", "known_errors": "At 34 sites r²SCAN's search was repeated with twice the effort and another seed. Of their 50 lowest barriers, 37 stayed within 0.05 eV. The rest moved by a median of 24%, and three several-fold, mostly as the defect began in another form. At the full cutoff and with opposite finite differences, 12 hops' r²SCAN prefactors moved by 0.08 of a decade (root mean square; 20%), but the harmonic approximation itself wasn't tested. Converged again in cells eight times as large, in r²SCAN at the lower cutoff, 61 barriers moved by 0.10 eV (root mean square; 12% of their mean), and most where the defect rearranges the film widely. Nine more had saddles whose filled level lay over r²SCAN's conduction edge or within 0.3 eV of it, and at least four of those ionised. Even with their electrons kept at the defect, the nine fell by 25% on average (17% in HSE06 at those structures), and two by over 75%. At the same structures, 31 r²SCAN barriers differed in VASP by 0.05 eV (root mean square; 6%). Against the RPA at the same structures, 36 barriers of defects with H were on average 12% lower in r²SCAN, and 7 to 8% in HSE06 and DD-PBE0, while HISS's scattered by 12%. For 24 of bare vacancies, the root mean square difference was 5% in HSE06 and DD-PBE0, 10% in r²SCAN and 14% in HISS. ", "lab_check": "We found no measured barrier or rate that is known to be this defect's, so these values are unchecked. Models of films' anneals and transistors' drift that were built on like calculations have missed their tests against measurements.", "cell": {"atoms": "In18 Ga36 Zn18 O99", "side_Å": 12.86, "film's_density_g/cm³": 5.66}, "site": "cell 1, site 142 (InGa2), an O that was chosen at random, apart from its cell's others", "charges": [{"charge": "+2", "start": {"vacant_O_site_in_the_perfect_film": {"its_metals_(and_how_many_O_each_has)": "Ga at 1.90 Å (4 O), Ga at 1.90 Å (4 O), In at 2.17 Å (5 O)", "Bader_charge_e": -1.32, "electron's_potential_energy_over_the_mean_at_O_eV": -0.38}}, "search": "12 relaxations at neighbouring places, 24 NEBs and 25 saddles", "hops": [{"hop": "the vacancy moves", "saddles_on_the_way": 2, "film's_change": {"furthest_move": "O by 1.82 Å", "move_over_0.5_Å": "4 O and 1 Zn", "bonds_broken": "3 In–O, 1 Ga–O and 1 Zn–O", "bonds_made": "2 In–O, 2 Ga–O and 1 Zn–O"}, "saddle": {"its_unstable_mode_moves_most": "O", "moving_O's_metals": "Ga at 1.77 Å (4 O), In at 2.04 Å (6 O)", "atoms_within_3.5_Å_of_the_moving_O_xyz": "O 0.00 0.00 0.00; Ga -1.45 0.68 0.76; In 0.24 -1.90 -0.72; O 0.83 2.43 0.54; O 1.93 -1.12 -1.74; O -2.67 0.78 -0.73; O -0.67 -1.21 -2.57; O -1.61 -0.15 2.44; Ga 1.54 1.52 1.97; In -1.39 1.04 -2.50; O 1.43 -0.10 2.83; O -1.23 -2.83 0.85; Ga 1.89 2.56 -0.91; O 1.59 -2.82 0.71; O -1.98 2.34 1.33; Ga 3.28 -0.42 -0.74; Ga 1.67 -1.89 2.32; O 0.61 2.63 -2.22", "imaginary_wavenumber_cm⁻¹": 99}, "end": {"metals_about_the_emptied_site": "InGa3"}, "end_over_the_start_eV": {"r²SCAN": 0.13, "HSE06": 0.06, "DD-PBE0": 0.02, "HISS": -0.1, "HSE06, relaxed": 0.04}, "barrier_eV": {"r²SCAN": 0.46, "HSE06": 0.43, "DD-PBE0": 0.4, "HISS": 0.31, "HSE06, relaxed": 0.41}, "barrier's_range_across_methods": {"eV": 0.15, "percent_of_their_mean": 37}, "zero-point_change_eV": 0.04, "rates": {"100 °C": {"prefactor_THz": 1.6, "log10_of_the_rate_per_second": {"r²SCAN": 5.9, "HSE06": 6.4, "DD-PBE0": 6.8, "HISS": 8.0, "HSE06, relaxed": 6.7}, "range_in_decades": 2.0}, "250 °C": {"prefactor_THz": 2.2, "log10_of_the_rate_per_second": {"r²SCAN": 7.9, "HSE06": 8.2, "DD-PBE0": 8.4, "HISS": 9.3, "HSE06, relaxed": 8.4}, "range_in_decades": 1.5}, "400 °C": {"prefactor_THz": 2.4, "log10_of_the_rate_per_second": {"r²SCAN": 8.9, "HSE06": 9.2, "DD-PBE0": 9.4, "HISS": 10.0, "HSE06, relaxed": 9.3}, "range_in_decades": 1.1}}}, {"hop": "the vacancy moves", "saddles_on_the_way": 1, "film's_change": {"furthest_move": "O by 1.84 Å", "move_over_0.5_Å": "9 O and 1 Zn", "bonds_broken": "3 In–O, 3 Ga–O and 2 Zn–O", "bonds_made": "1 In–O, 2 Ga–O and 2 Zn–O"}, "saddle": {"its_unstable_mode_moves_most": "O", "moving_O's_metals": "Zn at 1.95 Å (4 O), In at 2.01 Å (4 O)", "atoms_within_3.5_Å_of_the_moving_O_xyz": "O 0.00 0.00 0.00; Zn -1.63 -0.95 0.50; In 0.77 0.76 1.69; Ga 0.94 1.26 -2.14; O 2.29 1.11 -0.83; O -0.76 -2.66 0.81; Ga 0.89 -2.79 0.11; O 1.34 -2.15 -1.55; O 0.40 2.74 1.18; Zn -2.23 0.39 -2.16; In 2.90 -0.86 -0.83; O -3.09 -0.20 -0.62; O -0.58 0.69 -3.04; Ga -0.90 3.05 -0.06; O -2.58 0.21 1.98; O 2.64 -2.01 0.95; O 0.09 2.99 -1.74", "imaginary_wavenumber_cm⁻¹": 90}, "end": {"metals_about_the_emptied_site": "InGa2Zn"}, "end_over_the_start_eV": {"r²SCAN": 0.23, "HSE06": 0.07, "DD-PBE0": 0.01, "HISS": -0.17, "HSE06, relaxed": 0.08}, "barrier_eV": {"r²SCAN": 0.75, "HSE06": 0.66, "DD-PBE0": 0.64, "HISS": 0.58, "HSE06, relaxed": 0.67}, "barrier's_range_across_methods": {"eV": 0.17, "percent_of_their_mean": 26}, "zero-point_change_eV": 0.04, "rates": {"100 °C": {"prefactor_THz": 0.34, "log10_of_the_rate_per_second": {"r²SCAN": 1.4, "HSE06": 2.6, "DD-PBE0": 2.9, "HISS": 3.7, "HSE06, relaxed": 2.4}, "range_in_decades": 2.3}, "250 °C": {"prefactor_THz": 0.42, "log10_of_the_rate_per_second": {"r²SCAN": 4.4, "HSE06": 5.3, "DD-PBE0": 5.5, "HISS": 6.1, "HSE06, relaxed": 5.1}, "range_in_decades": 1.7}, "400 °C": {"prefactor_THz": 0.46, "log10_of_the_rate_per_second": {"r²SCAN": 6.0, "HSE06": 6.7, "DD-PBE0": 6.9, "HISS": 7.3, "HSE06, relaxed": 6.6}, "range_in_decades": 1.3}}}, {"hop": "the vacancy moves", "saddles_on_the_way": 3, "film's_change": {"furthest_move": "O by 2.94 Å", "move_over_0.5_Å": "9 O, 4 Zn and 1 Ga", "bonds_broken": "4 In–O, 5 Ga–O and 4 Zn–O", "bonds_made": "3 In–O, 7 Ga–O and 6 Zn–O"}, "saddle": {"its_unstable_mode_moves_most": "O", "moving_O's_metals": "Ga at 2.00 Å (5 O), In at 2.04 Å (5 O), In at 2.05 Å (6 O)", "atoms_within_3.5_Å_of_the_moving_O_xyz": "O 0.00 0.00 0.00; Ga -1.03 0.51 -1.64; In -0.58 0.74 1.82; In 1.18 -1.40 -0.92; O 0.73 0.35 -2.34; O -2.53 0.30 -0.39; Ga 1.88 1.54 -1.15; O 1.30 1.90 1.64; O 0.98 -2.73 0.92; O 3.01 -0.06 -0.66; O -0.48 -2.69 -1.51; O -1.41 2.59 1.08; O 0.57 -0.55 3.10; O 0.73 3.15 -0.84; O -1.62 2.40 -1.78; Ga -0.77 -3.38 0.17", "imaginary_wavenumber_cm⁻¹": 103}, "end": {"metals_about_the_emptied_site": "InGaZn"}, "end_over_the_start_eV": {"r²SCAN": 0.54, "HSE06": 0.42, "DD-PBE0": 0.38, "HISS": 0.34, "HSE06, relaxed": 0.44}, "barrier_eV": {"r²SCAN": 1.64, "HSE06": 1.64, "DD-PBE0": 1.65, "HISS": 1.82, "HSE06, relaxed": 1.66}, "barrier's_range_across_methods": {"eV": 0.18, "percent_of_their_mean": 11}, "zero-point_change_eV": 0.0, "rates": {"100 °C": {"prefactor_THz": 0.12, "log10_of_the_rate_per_second": {"r²SCAN": -11.1, "HSE06": -11.0, "DD-PBE0": -11.1, "HISS": -13.5, "HSE06, relaxed": -11.3}, "range_in_decades": 2.5}, "250 °C": {"prefactor_THz": 0.11, "log10_of_the_rate_per_second": {"r²SCAN": -4.8, "HSE06": -4.7, "DD-PBE0": -4.8, "HISS": -6.5, "HSE06, relaxed": -4.9}, "range_in_decades": 1.8}, "400 °C": {"prefactor_THz": 0.11, "log10_of_the_rate_per_second": {"r²SCAN": -1.3, "HSE06": -1.2, "DD-PBE0": -1.3, "HISS": -2.6, "HSE06, relaxed": -1.4}, "range_in_decades": 1.4}}}]}, {"charge": "0", "start": {"vacant_O_site_in_the_perfect_film": {"its_metals_(and_how_many_O_each_has)": "Ga at 1.90 Å (4 O), Ga at 1.90 Å (4 O), In at 2.17 Å (5 O)", "Bader_charge_e": -1.32, "electron's_potential_energy_over_the_mean_at_O_eV": -0.38}, "trapped_electrons": {"of_the_highest_filled_level": "In with 4 O has 21% (and gains 0.67 e), Ga with 3 O has 14% (and gains 0.43 e)", "closest_of_those_metals": "In–Ga at 2.98 Å, against 3.58 in the perfect film"}}, "search": "13 relaxations at neighbouring places, 24 NEBs and 25 saddles", "ionising": "It can give electrons to the conduction band. In r²SCAN the lowest such way found has its top 0.19 eV over the start. That is only an upper bound, and has no rate, since the band lies well over its true edge at this k-point. That way is lower than any hop that was found at this charge, so in r²SCAN it would probably ionise first.", "hops": [{"hop": "the vacancy moves", "saddles_on_the_way": 2, "film's_change": {"furthest_move": "O by 2.59 Å", "move_over_0.5_Å": "8 O, 1 Ga, 1 In and 2 Zn", "bonds_broken": "2 In–O, 3 Ga–O and 3 Zn–O", "bonds_made": "1 In–O, 3 Ga–O and 3 Zn–O"}, "saddle": {"its_unstable_mode_moves_most": "O", "moving_O's_metals": "Ga at 1.83 Å (3 O), In at 2.14 Å (6 O), In at 2.18 Å (5 O)", "atoms_within_3.5_Å_of_the_moving_O_xyz": "O 0.00 0.00 0.00; Ga 1.71 -0.67 -0.06; In -1.43 1.30 -0.93; In -0.29 0.47 2.11; O -1.25 2.07 1.05; O 1.77 -1.74 1.53; O 1.66 -1.71 -1.68; O -1.33 -1.33 2.48; Ga -0.11 -2.40 -2.45; O -3.42 0.17 -0.74", "imaginary_wavenumber_cm⁻¹": 84}, "end": {"trapped_electrons": {"of_the_highest_filled_level": "Ga with 3 O has 24% (and gains 0.71 e), In with 4 O has 14% (and gains 0.40 e)", "closest_of_those_metals": "Ga–In at 2.71 Å, against 3.16 in the perfect film"}, "metals_about_the_emptied_site": "In2Ga"}, "end_over_the_start_eV": {"r²SCAN": -0.33, "HSE06": -0.41, "DD-PBE0": -0.44, "HISS": -0.54, "HSE06, relaxed": -0.41}, "barrier_eV": {"r²SCAN": 1.04, "HSE06": 1.2, "DD-PBE0": 1.34, "HISS": 1.53, "HSE06, relaxed": 1.24}, "barrier's_range_across_methods": {"eV": 0.5, "percent_of_their_mean": 39}, "zero-point_change_eV": -0.05, "other_saddles_that_slow_it": [{"over_r²SCAN's_highest_eV": {"r²SCAN": -0.09, "HSE06": -0.26, "DD-PBE0": -0.38, "HISS": -0.59}, "imaginary_wavenumber_cm⁻¹": 118, "zero-point_change_eV": -0.01, "prefactor_THz": {"100 °C": 64.0, "250 °C": 70.0, "400 °C": 73.0}}], "rates": {"100 °C": {"prefactor_THz": 330.0, "log10_of_the_rate_per_second": {"DD-PBE0": -3.6}}, "250 °C": {"prefactor_THz": 300.0, "log10_of_the_rate_per_second": {"DD-PBE0": 1.6}}, "400 °C": {"prefactor_THz": 290.0, "log10_of_the_rate_per_second": {"DD-PBE0": 4.4}}}, "notes": ["At the saddle, in r²SCAN, HSE06, HISS and relaxed HSE06, the highest filled level lies over the conduction edge or within 0.3 eV of it, so in a larger cell the band may take its electrons.", "At the saddle, the program warns of gap_may_close in relaxed HSE06.", "Its rates count the other saddle given too, while the barrier and the prefactor beside them are those of r²SCAN's highest alone. A height over it is from single points at both saddles, as the search left them, with spin tested only at a narrow gap."]}, {"hop": "the vacancy moves", "saddles_on_the_way": 1, "film's_change": {"furthest_move": "O by 3.00 Å", "move_over_0.5_Å": "3 O, 1 Ga, 3 In and 1 Zn", "bonds_broken": "4 In–O, 2 Ga–O and 2 Zn–O", "bonds_made": "1 In–O, 3 Ga–O and 2 Zn–O"}, "saddle": {"its_unstable_mode_moves_most": "O", "moving_O's_metals": "In at 2.00 Å (4 O), In at 2.08 Å (6 O)", "atoms_within_3.5_Å_of_the_moving_O_xyz": "O 0.00 0.00 0.00; In 0.47 1.50 -1.24; In 1.12 0.25 1.73; O 2.44 1.12 -0.06; O -0.15 -1.29 2.43; O -2.63 0.78 -1.13; O -0.76 -1.91 -2.35; Ga -1.73 -0.40 2.67; In -1.79 2.64 0.68; O -2.54 0.96 1.80; Zn -2.04 -0.53 -2.49; O 2.79 -1.33 1.27; Ga 3.35 -0.45 -0.39; O -1.46 -3.10 0.33; Ga -0.36 -2.96 1.75", "imaginary_wavenumber_cm⁻¹": 100}, "end": {"trapped_electrons": {"of_the_highest_filled_level": "In with 4 O has 20% (and gains 0.61 e), In with 4 O has 17% (and gains 0.50 e)", "closest_of_those_metals": "In–In at 2.83 Å, against 3.32 in the perfect film"}, "metals_about_the_emptied_site": "In3"}, "end_over_the_start_eV": {"r²SCAN": -0.41, "HSE06": -0.53, "DD-PBE0": -0.58, "HISS": -0.76, "HSE06, relaxed": -0.53}, "barrier_eV": {"r²SCAN": 2.13, "HSE06": 2.34, "DD-PBE0": 2.46, "HISS": 2.71, "HSE06, relaxed": 2.34}, "barrier's_range_across_methods": {"eV": 0.58, "percent_of_their_mean": 24}, "zero-point_change_eV": -0.07, "rates": {"100 °C": {"prefactor_THz": 7300.0, "log10_of_the_rate_per_second": {"DD-PBE0": -17.4}}, "250 °C": {"prefactor_THz": 6300.0, "log10_of_the_rate_per_second": {"DD-PBE0": -7.9}}, "400 °C": {"prefactor_THz": 6000.0, "log10_of_the_rate_per_second": {"DD-PBE0": -2.6}}}, "notes": ["At the saddle, in r²SCAN, HSE06, HISS and relaxed HSE06, the highest filled level lies over the conduction edge or within 0.3 eV of it, so in a larger cell the band may take its electrons.", "Its prefactor is unusually large, as the modes are much softer at the saddle. The harmonic rate may be too high."]}]}], "note_on_the_runs": "A run of rough relaxations has up to four, with the time of all and the steps of the longest.", "run_times": ["rough r²SCAN relaxations of a search, in our DFT code, 7 runs (170 atoms): 53 to 499 s each on 8 vCPUs (AMD EPYC).", "rough r²SCAN bands, with their saddles and descents, in our DFT code, 48 runs (170 atoms): 138 to 1,878 s each on 8 vCPUs (AMD EPYC, Intel Xeon).", "r²SCAN saddle search and single point, in our DFT code, 8 runs (170 atoms): 209 to 643 s each on 8 vCPUs (AMD EPYC, Intel Xeon).", "single points in HSE06, DD-PBE0, HISS, with the search for lower states, in our DFT code, 8 runs (170 atoms): 37 to 107 s each on one H200.", "HSE06 saddle search and single point, in our DFT code, 4 runs (170 atoms): 34 to 37 s each on one H200.", "r²SCAN relaxation and single point, in our DFT code, 5 runs (170 atoms): 207 to 381 s each on 8 vCPUs (AMD EPYC, Intel Xeon).", "HSE06 relaxation and single point, in our DFT code, 4 runs (170 atoms): 20 to 33 s each on one H200.", "the whole cell's rough r²SCAN force constants, by finite differences, in our DFT code, 6 runs (170 atoms): 174 to 230 s each on one H200.", "single points in HSE06, DD-PBE0, HISS, with the search for lower states, in our DFT code, 2 runs (170 atoms): 42 to 208 s each on one H100.", "HSE06 saddle search and single point, in our DFT code (170 atoms): 35 s on one H100.", "HSE06 relaxation and single point, in our DFT code (170 atoms): 24 s on one H100.", "the whole cell's rough r²SCAN force constants, by finite differences, in our DFT code, 2 runs (170 atoms): 211 to 232 s each on one H100.", "single points in r²SCAN, HSE06, DD-PBE0, HISS, with the search for lower states, in our DFT code, 4 runs (170 atoms): 46 to 210 s each on one H100."]}